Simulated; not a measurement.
{"property": "nucleation of a metal on a surface: a small cluster, flat against heaped", "metal": "Rh", "atoms": 4, "substrate": "bare MgO(100)", "series": ["Rh clusters on bare MgO(100), by the number of atoms", "Clusters of 4 atoms on bare MgO(100), by the metal", "Clusters of 4 Rh atoms, by the substrate"], "slab": "The slab was cut from the bulk crystal, with 3 planes, of which the lowest is held. Its back is bare and relaxed. Its cell has 96 atoms.", "method": "Plane-wave PAW DFT, with a dipole correction, a 2×2 k-mesh shifted off Γ and 0.03 eV of Gaussian smearing, from which the energies are extrapolated to none. r²SCAN+rVV10 (cutoff 570 eV) chose the structures. PBEsol (510 eV) and rev-vdW-DF2 (510 eV) relaxed those again wherever they give a value, with no wider search. All are on r²SCAN+rVV10's lattice. HSE06+D3(BJ) (510 eV) gives single points on r²SCAN+rVV10's structures. In the DFT code each final energy had a search for lower electronic states with collinear spins, which doesn't try every magnetic order. There is no spin–orbit, zero-point or thermal term, and no vibrations were calculated. The free atom is in each method's lowest state, which needn't be the real atom's.", "search": "The learned potentials PET-MAD-S v1.6.0 and PET-OMat-S v1.0.0 (with D3) and a third one relaxed 450 random, grown and altered starts, and any that split or came within 4.3 Å of its periodic image was dropped. r²SCAN+rVV10 at 450 eV on a 1×1 k-mesh shifted off Γ began to relax 20 of their low structures, and went on with 7, of which 3 had the full settings. A potential also chose some of the relaxations' steps, but every structure here ends on DFT's own forces (at most 0.06 eV/Å, or 0.08 in the other relaxed methods).", "definitions": "A cluster is heaped if an atom sits on top of others, or stands over 1.2 Å above one and clearly further from the slab, so an upright one counts. Any other is called flat, and can be tilted, puckered or even three-dimensional. Either may be a saddle. One under which a bond of the slab has parted counts apart, as reacted. Reactions, alloying and defects weren't searched for. But for their difference, the energies are of the lower of flat and heaped, and a positive binding is a gain.", "known_errors": "This method missed our own marks against measurements. In r²SCAN+rVV10, dimers' binding on metals had a median error of 47% (0.09 eV; always guessing the measured median gives 34%), too strong in 6 of 14, with the right sign in 10 of 11 changes over 0.1 eV. Lone atoms' binding, nearly all on metals, had a median error of 26% (0.53 eV; always guessing the measured median gives 15%), too strong in 21 of 26, with the right sign in 48 of 62 changes over 0.1 eV. Whether the flat cluster of six is the lower gave the observed wetting in 50 of 59 pairs, and wrongly said 'wets' in 9 and 'does not wet' in 0, while guessing that metals alone are wetted gets 50. No nitride, silica or passivated face was among these. A search of twice the effort from another seed, on 25 random pairs of this sort, ended over 0.1 eV lower for 8 of 129 structures and as much higher for 1 (by at most 1.2 eV, or 11% of that one's binding against free atoms). It found 6 forms that the first hadn't, and missed 3. With a denser mesh (and a metal one layer thicker) or a wider sheet, the binding per atom of 12 clusters of four against free atoms moved by at most 0.09 eV (2%). Heaped less flat moved by at most 0.11 eV (10% of its mean size), but for one case whose new search missed the lowest heap, by 2.0 eV.", "energies_eV": {"heaped less flat, for the whole cluster (positive if flat is lower)": {"r²SCAN+rVV10": -0.31, "PBEsol": -0.71, "rev-vdW-DF2": -0.72, "HSE06+D3(BJ)": 0.03}, "binding per atom, against lone adatoms": {"r²SCAN+rVV10": 1.61, "PBEsol": 1.88, "rev-vdW-DF2": 1.75, "HSE06+D3(BJ)": 1.27}, "binding of the last atom, against a lone adatom": {"r²SCAN+rVV10": 2.53, "PBEsol": 2.84, "rev-vdW-DF2": 2.69}, "energy per atom over the bulk metal": {"r²SCAN+rVV10": 2.66, "PBEsol": 2.83, "rev-vdW-DF2": 2.64}, "binding per atom, against free atoms": {"r²SCAN+rVV10": 3.13, "PBEsol": 3.85, "rev-vdW-DF2": 3.47, "HSE06+D3(BJ)": 2.73}, "binding against two clusters, of 2 and 2 atoms": {"r²SCAN+rVV10": 2.86, "PBEsol": 3.44, "rev-vdW-DF2": 3.3, "HSE06+D3(BJ)": 2.5}}, "agreement_on_the_sign": {"heaped less flat, for the whole cluster (positive if flat is lower)": "too close to tell, as a value is within 0.05 eV of zero", "binding per atom, against lone adatoms": "all 4 methods agree"}, "structures_in_r²SCAN+rVV10": {"surface_cell_ang": [[11.87, 0.0], [0.0, 11.87]], "flat": {"shape": "planar", "raised_atoms": 0, "distances_between_neighbours_ang": [2.51, 2.51, 2.51, 2.51], "each_atom's_nearest_in_the_slab_ang": ["O 2.19", "O 2.19", "O 2.20", "O 2.19"], "heights_over_the_clean_slab's_highest_atom_but_H_ang": [2.12, 2.12, 2.13, 2.12], "largest_move_of_a_slab_atom_but_H_ang": 0.07, "bader_charge_e": -0.61, "atoms'_Hirshfeld_moments_muB": [1.4, 1.4, 1.4, 1.4], "moment_of_the_cell_muB": 6.0, "highest_filled_and_lowest_empty_level_on_the_mesh_from_the_vacuum_eV": [-3.61, -3.02], "binding_within_the_cluster_lifted_off_and_frozen_eV": 8.43, "binding_of_that_frozen_cluster_to_the_slab_eV": 3.77, "distance_to_its_periodic_image_ang": 9.4, "atoms_from_its_middle_ang": ["Rh -1.26 1.26 0.00", "Rh -1.26 -1.26 0.00", "Rh 1.26 -1.26 0.00", "Rh 1.26 1.26 0.00"], "nearest_slab_atoms_ang": ["O -1.53 1.53 -2.16", "O 1.52 1.53 -2.16", "O -1.53 -1.52 -2.16", "O 1.52 -1.52 -2.16", "Mg 0.00 0.00 -2.13", "Mg 0.00 -3.01 -2.12", "Mg -3.02 0.01 -2.12", "Mg 3.02 0.00 -2.12", "Mg 0.00 3.02 -2.12", "Mg 2.99 -2.99 -2.17", "Mg -3.00 -2.99 -2.17", "Mg 2.99 3.00 -2.17", "Mg -3.00 3.00 -2.17"]}, "heaped": {"shape": "three-dimensional", "raised_atoms": 1, "distances_between_neighbours_ang": [2.37, 2.42, 2.47, 2.6, 2.62, 2.89], "each_atom's_nearest_in_the_slab_ang": ["O 2.12", "O 2.19", "O 2.21", "Mg 4.07"], "heights_over_the_clean_slab's_highest_atom_but_H_ang": [2.06, 2.14, 2.12, 3.95], "largest_move_of_a_slab_atom_but_H_ang": 0.1, "bader_charge_e": -0.47, "atoms'_Hirshfeld_moments_muB": [1.4, 1.4, 1.3, 1.6], "moment_of_the_cell_muB": 6.0, "highest_filled_and_lowest_empty_level_on_the_mesh_from_the_vacuum_eV": [-3.94, -3.46], "binding_within_the_cluster_lifted_off_and_frozen_eV": 9.02, "binding_of_that_frozen_cluster_to_the_slab_eV": 3.48, "distance_to_its_periodic_image_ang": 9.3, "atoms_from_its_middle_ang": ["Rh -1.04 1.06 -0.51", "Rh 1.51 0.50 -0.43", "Rh -0.57 -1.50 -0.44", "Rh 0.10 -0.06 1.38"], "nearest_slab_atoms_ang": ["O -0.95 0.93 -2.62", "O 2.11 0.88 -2.50", "O -0.91 -2.14 -2.53", "Mg 0.63 -0.66 -2.61", "Mg -2.45 2.42 -2.63", "Mg 0.57 2.42 -2.53", "Mg -2.44 -0.60 -2.52", "Mg 3.59 -0.64 -2.60", "Mg 0.62 -3.61 -2.59"]}}, "states_in_HSE06+D3(BJ)": {"flat": {"moment_of_the_cell_muB": 6.0, "highest_filled_and_lowest_empty_level_on_the_mesh_from_the_vacuum_eV": [-4.19, -2.62]}, "heaped": {"moment_of_the_cell_muB": 6.0, "highest_filled_and_lowest_empty_level_on_the_mesh_from_the_vacuum_eV": [-4.37, -2.65]}, "clean slab": {"band_edges_from_the_vacuum_on_a_2x2_mesh_through_Gamma_eV": [-6.11, -1.22]}, "D3's_part_of_heaped_less_flat_which_can_jump_with_coordination_eV": 0.25}, "lone_adatom": {"binding_against_the_free_atom_eV": {"r²SCAN+rVV10": 1.52, "PBEsol": 1.97, "rev-vdW-DF2": 1.72, "HSE06+D3(BJ)": 1.47}, "in_r²SCAN+rVV10": {"each_atom's_nearest_in_the_slab_ang": ["O 2.04"], "heights_over_the_clean_slab's_highest_atom_but_H_ang": [2.03], "largest_move_of_a_slab_atom_but_H_ang": 0.06, "bader_charge_e": -0.23, "atoms'_Hirshfeld_moments_muB": [1.1], "moment_of_the_cell_muB": 1.0, "highest_filled_and_lowest_empty_level_on_the_mesh_from_the_vacuum_eV": [-4.04, -3.1]}}, "free_atom's_unpaired_electrons": {"r²SCAN+rVV10": 3.0, "PBEsol": 3.0, "rev-vdW-DF2": 3.0, "HSE06+D3(BJ)": 3.0}, "bulk_metal_cohesive_energy_eV": {"r²SCAN+rVV10": 5.79, "PBEsol": 6.67, "rev-vdW-DF2": 6.11}, "clean_slab_in_r²SCAN+rVV10": {"band_edges_from_the_vacuum_on_a_2x2_mesh_through_Gamma_eV": [-5.46, -1.36]}, "other_runs": "Those of the lone adatom, the clean slab and the other references are in this pair's record of two atoms, and each smaller cluster's in its own.", "run_times": ["relaxations with a learned potential, and not DFT, 5 runs (100 atoms): 1 to 18 s each on one shared H100.", "search for a cluster's structures on the learned potential PET-MAD-S v1.6.0 (100 atoms): 384 s on 8 vCPUs (Intel Xeon).", "search for a cluster's structures on the learned potential PET-OMat-S v1.0.0 (100 atoms): 293 s on 8 vCPUs (AMD EPYC).", "r²SCAN+rVV10 points of a first look at a cluster, in the DFT code, 8 runs (100 atoms): 214 to 667 s each on 8 vCPUs (AMD EPYC, Intel Xeon).", "r²SCAN+rVV10 points of a first look at a cluster (first steps chosen on PET-MAD-S v1.6.0, corrected to them), in the DFT code, 8 runs (100 atoms): 282 to 534 s each on 8 vCPUs (AMD EPYC, Intel Xeon).", "r²SCAN+rVV10 points of a first look at a cluster (first steps chosen on PET-OMat-S v1.0.0, corrected to them), in the DFT code, 4 runs (100 atoms): 277 to 393 s each on 8 vCPUs (AMD EPYC, Intel Xeon).", "r²SCAN+rVV10 points that relax a cluster, in the DFT code, 2 runs (100 atoms): 54 to 249 s each on 8 vCPUs (AMD EPYC).", "r²SCAN+rVV10 points that relax a cluster (first steps chosen on PET-OMat-S v1.0.0, corrected to them), in the DFT code, 2 runs (100 atoms): 108 to 288 s each on 8 vCPUs (AMD EPYC, Intel Xeon).", "r²SCAN+rVV10 points that relax a cluster (first steps chosen on PET-MAD-S v1.6.0, corrected to them), in the DFT code, 3 runs (100 atoms): 353 to 568 s each on 8 vCPUs (AMD EPYC, Intel Xeon).", "r²SCAN+rVV10 points that relax a cluster, with the search for lower states, in the DFT code (100 atoms): 856 s on 16 vCPUs (AMD EPYC).", "r²SCAN+rVV10 points that relax a cluster, with the search for lower states (first steps chosen on PET-OMat-S v1.0.0, corrected to them), in the DFT code (100 atoms): 2,543 s on 16 vCPUs (Intel Xeon).", "r²SCAN+rVV10 points that relax a cluster, with the search for lower states (first steps chosen on PET-MAD-S v1.6.0, corrected to them), in the DFT code (100 atoms): 1,009 s on 16 vCPUs (Intel Xeon).", "PBEsol points that relax a cluster, with the search for lower states, in the DFT code (100 atoms): 663 s on 16 vCPUs (AMD EPYC).", "rev-vdW-DF2 points that relax a cluster, with the search for lower states, in the DFT code (100 atoms): 1,535 s on 16 vCPUs (Intel Xeon).", "HSE06+D3(BJ) single point of a cluster on its slab, with the search for lower states, in the DFT code, 2 runs (100 atoms): 138 to 261 s each on one H200.", "r²SCAN+rVV10 single points of a cluster lifted off its slab, with the search for lower states, in the DFT code, 2 runs (4 atoms): 450 to 565 s each on 8 vCPUs (Intel Xeon).", "PBEsol points that relax a cluster, with the search for lower states (first steps chosen on PET-OMat-S v1.0.0, corrected to them), in the DFT code (100 atoms): 379 s on 16 vCPUs (AMD EPYC).", "rev-vdW-DF2 points that relax a cluster, with the search for lower states (first steps chosen on PET-OMat-S v1.0.0, corrected to them), in the DFT code (100 atoms): 434 s on 16 vCPUs (AMD EPYC)."]}